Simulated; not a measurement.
{"formula": "La2CoIr3Si4", "space_group": "P-4m2", "property": "orbital make-up of the electronic states", "method": {"name": "r²SCAN, with Löwdin's projections of the states", "program": "our DFT code", "known_error": "In our tests on 61 crystals, our DFT code and VASP agreed within 0.05 eV on a centre and 1 point on a share nine times in ten, but another choice of orbitals often changes a share by 10 to 60% of itself, and typically moves a centre by 0.1 eV, or by 0.3 for an early metal's d and 0.7 for a metal's p."}, "notes": ["Our DFT code projects the states on free atoms' orbitals, made orthogonal by Löwdin's method, and our own script averages over energy, so counts and shares are approximate.", "A shell's centre is the mean energy of the middle 80% of its filled states, over all its element's atoms, and its marks are the means around their 10% and 90% points. Its count includes its share of the bonds, so a formally empty shell has one too.", "Energies are from the Fermi level, and states are counted down to −12 eV, or −17 for La 5d and Si 3p. A shell may have gaps between its marks, so its centre is a mean and needn't be a level. Weight in a distant band can pull a mark far out, and the centre too.", "Densities of states are of both spins, and are converged to about 5%, except beside narrow peaks and in dips. Those at the Fermi level are averaged over about 0.1 eV, so beside a steep edge they take in its tail.", "The rest of the states lies in shells that aren't named, such as most elements' outer s, or in no orbital, as between the atoms. Most metals' empty p shells aren't projected on, so their neighbours' counts and shares take in part of that weight.", "The d shell of La is wide enough to take in part of the neighbours' states, so its weight in the filled states and at the Fermi level can be too high.", "The f shell of La is empty in the free atom, so its count is mixed in from other states, and its weight in the filled states and at the Fermi level depends much on the projection.", "These states are calculated without spin–orbit coupling, which would split Ir 5d.", "The remaining notes are on the crystal's structure and ground state.", "r²SCAN can give a metal moments that are too large, or that the real one lacks, and can choose the wrong order."], "values": {"filled_shells": {"La 5d": {"electrons_per_atom": 2.3, "centre_eV": -3.08, "lower_mark_eV": -8.4, "upper_mark_eV": -0.4}, "La 4f": {"electrons_per_atom": 0.2, "centre_eV": -2.28, "lower_mark_eV": -5.8, "upper_mark_eV": -0.3}, "Co 3d": {"electrons_per_atom": 7.9, "centre_eV": -1.96, "lower_mark_eV": -3.7, "upper_mark_eV": -0.8}, "Ir 5d": {"electrons_per_atom": 8.0, "centre_eV": -3.67, "lower_mark_eV": -6.2, "upper_mark_eV": -1.6}, "Si 3p": {"electrons_per_atom": 2.8, "centre_eV": -4.02, "lower_mark_eV": -7.1, "upper_mark_eV": -1.2}}, "states_at_the_fermi_level_per_eV_per_atom": 0.37, "mean_states_per_eV_per_atom_in_ranges_from_the_fermi_level": {"−1.5 to 0 eV": 0.59, "−0.3 to 0 eV": 0.47, "0 to 0.3 eV": 0.4, "0 to 1.5 eV": 0.51}, "shares_at_the_fermi_level_percent": {"La 5d": 26, "Ir 5d": 21, "Si 3p": 20, "Co 3d": 15, "La 4f": 4, "the rest": 13}, "states_at_the_fermi_level_per_eV_per_atom_of_its_element": {"La 5d": 0.48, "La 4f": 0.075, "Co 3d": 0.56, "Ir 5d": 0.26, "Si 3p": 0.18}}, "structure": {"cell": {"a": 4.127, "c": 10.213}, "sites": [["La", "2g", 0, 0.5, 0.2441], ["Co", "1a", 0, 0, 0], ["Ir", "1b", 0.5, 0.5, 0], ["Ir", "1c", 0.5, 0.5, 0.5], ["Ir", "1d", 0, 0, 0.5], ["Si", "2g", 0, 0.5, 0.622], ["Si", "2g", 0, 0.5, 0.8867]], "relaxed_in": "r²SCAN", "starting_structure": "a guess, made by putting other elements into another crystal's structure, and relaxing or resizing it with learned potentials"}, "ground_state": {"method": "r²SCAN", "program": "our DFT code", "energy_above_hull_meV_per_atom": 0, "magnetic_order": "antiferromagnetic"}, "notes_on_the_results": {"notes": ["Within 1.5 eV of the Fermi level the density of states, per eV and atom and averaged over about 0.1 eV, is highest (0.92) at −1.35 eV. Within 1.5 eV of the Fermi level it is lowest (0.35) at +0.45 eV."]}, "run_times": {"this_property": ["Our DFT code, r²SCAN single point with density of states (40 atoms, 6×6×6 k-mesh, 12×12×12 k-mesh for the density of states, spin-polarised): 27 min on 16 vCPUs (AMD EPYC)."]}}